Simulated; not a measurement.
{"formula": "Mg4IrGe", "space_group": "C2/c", "property": "Bader charges", "method": {"name": "r²SCAN, with Bader's analysis of the density", "program": "our DFT code", "known_error": "In our tests on over 100 crystals, our DFT code's and VASP's mean charges of an element differed by 0.01 e in the median, and by about 0.3 e at most, in perchlorates, where our DFT code's match a calculation with all the electrons."}, "notes": ["A Bader charge is not an oxidation state: in a salt it's usually smaller, and in an alloy it also counts how the atoms share the space.", "Our own script averages the atoms' charges, and gives any maximum of the density on a bond between two like atoms of a non-metal or metalloid to those atoms.", "Electrons between the atoms, as in an electride, count as an atom's unless the density has a maximum there.", "The values leave out spin–orbit coupling."], "values": {"mean_charges_e": {"Mg": 1.5, "Ir": -3.12, "Ge": -2.88}, "mean_basin_volumes_Å3": {"Mg": 8.1, "Ir": 41.5, "Ge": 49.7}}, "structure": {"cell": {"a": 8.4, "b": 12.176, "c": 5.587, "beta": 120.22}, "sites": [["Mg", "8f", 0.1198, 0.1723, 0.0766], ["Mg", "8f", 0.2037, 0.4441, 0.2746], ["Ir", "4e", 0, 0.009, 0.25], ["Ge", "4e", 0, 0.6404, 0.25]], "relaxed_in": "r²SCAN", "starting_structure": "a guess, made by putting other elements into a known structure and scaling its cell"}, "ground_state": {"method": "r²SCAN", "program": "our DFT code", "energy_above_hull_meV_per_atom": 146, "magnetic_order": "none", "kind_of_order_is_decided_in_this_method": false}, "run_times": {"this_property": ["Our DFT code, r²SCAN single point with Bader charges (12 atoms, 360 k-points): 19 s on 16 vCPUs (AMD EPYC)."]}}